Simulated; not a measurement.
{"formula": "GdIrH6", "space_group": "R-3m", "property": "effective masses", "method": {"name": "r²SCAN without spin–orbit coupling or phonons, as the bare bands' conductivity masses, averaged over each edge's carriers at 300 K", "program": "The DFT code and BoltzTraP2 26.3.1"}, "notes": ["A carrier's mass is the harmonic mean over directions.", "The distance to the next band is the least at one k-point, among the states within 0.1 eV of the edge.", "The masses are averaged over magnetic domains.", "Spin–orbit coupling on its heavy atoms can change the masses markedly.", "The moments are held in their order, which a real crystal may have lost at 300 K. Another order, even of nearly the same energy, can halve or double a heavy mass.", "The remaining notes are on the crystal's structure and ground state.", "The gap in r²SCAN is typically 20 to 30% too narrow, by our tests.", "With spin–orbit coupling a gap in r²SCAN is usually too narrow, so it needn't be nearer the real one than the gap without.", "r²SCAN can choose the wrong magnetic order, or give one to a crystal that really has none."], "caution": "Some of these results are doubtful; see the notes after them.", "values": {"electron_mass_mₑ": 7.9, "electron_masses_by_direction_mₑ": {"in the ab plane": 7.1, "along c": 10}, "electron_density_of_states_mass_mₑ": 6.3, "effective_density_of_conduction_states_at_300_K_per_cm3": 3.9e+20, "distance_to_the_next_conduction_band_of_its_spin_eV": 0.06, "hole_mass_mₑ": 0.45, "hole_masses_by_direction_mₑ": {"in the ab plane": 0.49, "along c": 0.38}, "hole_density_of_states_mass_mₑ": 0.76, "effective_density_of_valence_states_at_300_K_per_cm3": 1.6e+19, "distance_to_the_next_valence_band_of_its_spin_eV": 0.01}, "structure": {"cell": {"a": 4.491, "c": 11.728}, "sites": [["Gd", "3a", 0, 0, 0], ["Ir", "3b", 0, 0, 0.5], ["H", "18h", 0.1574, 0.8426, 0.2448]], "relaxed_in": "r²SCAN", "starting_structure": "a guess, made by putting other elements into another crystal's structure, and relaxing or resizing it with learned potentials"}, "ground_state": {"method": "r²SCAN", "program": "dft", "energy_above_hull_meV_per_atom": 40, "magnetic_order": "antiferromagnetic"}, "notes_on_the_results": {"notes": ["The magnetic cell is twice as large as the crystal's primitive cell. That folds the bands, so the next band can be the same one, brought from another wavevector.", "The remaining notes are on the crystal's structure and ground state.", "The crystal lies 40 meV per atom above another structure of this formula, one from our own calculations in space group F-43m."], "on_the_method": {"known_error": "We have no test on magnets or on bands as narrow as its electrons', whose masses depend strongly on the functional, and whose real carriers often hop as small polarons."}}, "run_times": {"this_property": ["r²SCAN single point with band energies, 5 runs (16 atoms, 350 k-points, spin-polarised): from 13 s (bands at 320 k-points) to 30 s (bands at 298 k-points) on 16 vCPUs, summing to 1.7 min.", "BoltzTraP2, band interpolation and Boltzmann transport (16 atoms, 22 bands, 631 irreducible k-points): 14 s on 4 vCPUs (Intel Xeon).", "Together these used 29 vCPU-minutes."]}}